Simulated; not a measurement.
{"reaction": "Ta(CH3)3Cl2 + HI → Ta(CH3)3ClI + HCl", "what": "Protolysis in the gas: the I of HI takes the place of Cl on Ta, and that leaves with its H.", "about": "One reaction of two uncharged molecules in the gas. The first is a precursor for atomic layer or chemical vapour deposition, a fragment of one or the product of its earlier exchanges, and the other a co-reactant, etchant, by-product or radical that it may meet. Such reactions run where doses overlap, and are only analogues of those on a surface. The reaction was listed by rule, so the same pair may react faster in another way, and its molecules may never have been made. Each is taken as a monomer, though some, such as BH3 and many of Al's, dimerise. Formulas show which atoms are joined, and no multiple bonds.", "method": {"program": "PySCF 2.15.1, in Gaussian basis sets with density fitting. Elements beyond Kr have scalar-relativistic core potentials, and lighter ones no relativity.", "search": "The learned potential OrbMol-v2 searched each molecule's shapes, conformers and spins. It sought the path from random guesses with the bonds half made, and by drawing the free molecules together, and followed each saddle down on both sides. Isomers of one complex are taken to interconvert freely.", "structures": "The lowest few forms of each molecule and the lowest path's saddles were relaxed in ωB97X-D3(BJ), in def2-TZVP with def2-SVP on C and H. So were that path's intermediates, and the reactants' complex and the deepest one where the potential binds them by over 34 kJ/mol, in one whole spin. That functional also gave the harmonic vibrations (by finite differences), the dipoles, the Mayer bond orders and the Hirshfeld charges, whose free atoms are spherical, spin-restricted Hartree–Fock ones.", "energies": "Single points on those structures in def2-TZVPD, with no counterpoise correction. ωB97M-V is the main method, and each molecule has the spin that is lowest in it. Open shells are unrestricted, and so is a singlet saddle, pair's complex or molecule with a partly filled d shell, where ωB97X-D3(BJ) finds that lower. Those states were tested for stability only in that functional, from which the others start. The d⁰ molecules of Cr, Ru and Os were tested too, unless a doubt says otherwise, but are taken as open shells only where all four functionals prefer that by 8 kJ/mol or more, since exact exchange favours it. Other singlet molecules are restricted and untested. r²SCAN has no exact exchange, and usually puts barriers too low. Spin–orbit coupling is left out, but for the levels of free O, OH and halogen atoms, which are from separate first-order PBE0 runs in our DFT code.", "CCSD(T)": "On restricted Hartree–Fock orbitals with a frozen core, in def2-TZVPP, plus MP2's change on going to def2-QZVPP. It isn't extrapolated to a complete basis. Transition metals' outer s and p shells, and the d shells of Ga to Br and In to I, are correlated in these valence bases with no counterpoise correction, which overbinds their saddles and complexes (by up to 26 kJ/mol, or 39%, in a few tests in MP2).", "thermal_terms": "Ideal gases at 1 bar, of rigid rotors with unscaled harmonic vibrations, each in one conformer. The entropy of modes under about 100 cm⁻¹ is damped by Grimme's formula. All the methods share these terms.", "rates": "Transition-state theory from the free reactants over each saddle, with Eckart's tunnelling. That is in series with their meeting, as hard spheres 5 Å across, and with the products' parting, by detailed balance with such a meeting (or for a single product, with its falling apart at kT/h). They're forward rates, in the limit of high pressure, with any complex in a steady state. An error of 10 kJ/mol changes one eightfold at 300 °C. The shared entropies' error can be tenfold too, and isn't in the spread."}, "known_errors": ["Against measurements on small molecules, ωB97M-V missed three of our five marks. Its reaction enthalpies are off by 7 kJ/mol on average (8%) in 27 cases with no transition metal, which passed, and by 20 (24%) in 14 with one, which missed. Its 16 rates of abstraction are off threefold on average, which passed. Its 12 other rates are off twentyfold, and their changes between like cases by 106%, which missed. The worst are its only two of transition metals: Ti(NMe2)4 with NH3 is ten million times too slow, for no known reason, and Fe(CO)4 with H2, which changes spin, 20,000 times too fast. Its 20 activation energies are off by 7 kJ/mol (42%), which missed. In that order CCSD(T), which lacks that Ti case, is off by 6%, 16%, elevenfold, eightfold and 21%. Four more cases have no calculated rate. Nearly all the rates are of silanes and germanes, and none is of Mo, W, Ru, Rh or Ir, nor of an exchange between centres, a silylation, an addition to an oxo or a transfer of O.", "In 47 random cases with a rate, most of them small, a separate search from other random starts gave one over ten times higher in 1 (2%), by 300,000 times, and over ten times lower in 2.", "DFT refines only the potential's lowest saddle for a stage, unless that fails. "], "molecules": {"Ta(CH3)3Cl2": {"spin": "singlet", "reacting_bonds": ["Ta–Cl 2.33 Å, order 1.11"], "charges_e": ["Ta +0.68"], "dipole_D": 0.05, "symmetry_number": 6}, "HI": {"spin": "singlet", "reacting_bonds": ["H–I 1.61 Å, order 0.99"], "dipole_D": 0.51, "symmetry_number": 1}, "Ta(CH3)3ClI": {"spin": "singlet", "reacting_bonds": ["Ta–I 2.67 Å, order 1.14"], "charges_e": ["Ta +0.65"], "dipole_D": 0.22, "symmetry_number": 3}, "HCl": {"spin": "singlet", "reacting_bonds": ["H–Cl 1.28 Å, order 0.99"], "dipole_D": 1.26, "symmetry_number": 1}}, "reaction_enthalpy_at_298_K_kJ_mol": {"ωB97M-V": 26.3, "PW6B95-D3(BJ)": 21.5, "PBE0-D3(BJ)": 20.2, "r²SCAN-D4": 26.9, "CCSD(T)": 17.2, "range": "9.7 kJ/mol, 43% of their mean size", "signs": "agree"}, "of_which_zero_point_kJ_mol": 2.1, "reaction_entropy_at_298_K_J_mol_K": 5.3, "ωB97M-V_reaction_free_energy_at_1_bar_kJ_mol": {"100 °C": 24.4, "200 °C": 24.1, "300 °C": 23.8, "400 °C": 23.5}, "paths": [{"whole_spin": "singlet", "tries": 128, "path": "The lowest found. A lower one may exist.", "stages": [{"saddle_between": "the reactants' complex and the products' complex, by descents on the potential, whose saddle is like this one", "imaginary_mode_cm-1": "333i", "enthalpy_over_the_free_reactants_at_298_K_kJ_mol": {"ωB97M-V": 63.8, "PW6B95-D3(BJ)": 54.8, "PBE0-D3(BJ)": 48.3, "r²SCAN-D4": 51.4, "CCSD(T)": 55.0, "range": "15.5 kJ/mol, 28% of their mean size", "signs": "agree"}, "of_which_zero_point_kJ_mol": 4.1, "entropy_at_298_K_J_mol_K": -159.7, "parting": ["Ta–Cl 2.56 Å, order 0.65", "H–I 1.80 Å, order 0.58"], "forming": ["Ta–I 2.99 Å, order 0.52", "H–Cl 1.63 Å, order 0.35"], "charge_on_the_first_reactants_atoms_e": -0.03, "structure_Å": "Ta 0.00 0.00 0.00; C 0.40 -1.08 1.81; H -0.48 -1.64 2.15; H 1.24 -1.77 1.66; H 0.67 -0.36 2.60; C -1.87 -0.20 -1.08; H -2.39 -1.08 -0.65; H -2.53 0.67 -0.99; H -1.69 -0.39 -2.15; C 0.25 -1.93 -0.92; H -0.56 -2.63 -0.65; H 1.21 -2.37 -0.63; H 0.24 -1.80 -2.01; Cl -1.57 1.09 1.70; Cl 2.14 0.48 -0.70; I -0.39 2.84 -0.84; H -1.29 2.26 0.60"}], "lowest_complexes_found": [{"what": "the reactants' complex", "enthalpy_over_the_free_reactants_at_298_K_kJ_mol": {"ωB97M-V": -8.9, "PW6B95-D3(BJ)": -11.3, "PBE0-D3(BJ)": -9.8, "r²SCAN-D4": -6.4, "range": "4.9 kJ/mol, 54% of their mean size", "signs": "agree"}, "entropy_at_298_K_J_mol_K": -107.9, "parting": ["Ta–Cl 2.34 Å, order 1.08", "H–I 1.61 Å, order 0.96"], "forming": ["Ta–I 4.32 Å, order 0.06", "H–Cl 2.73 Å, order 0.00"], "charge_on_the_first_reactants_atoms_e": -0.04}]}], "rates": {"°C": [100, 200, 300, 400], "log10_rate_constant_cm3_per_molecule_and_s": {"ωB97M-V": [-23.6, -21.4, -20.0, -18.9], "PW6B95-D3(BJ)": [-22.3, -20.4, -19.1, -18.2], "PBE0-D3(BJ)": [-21.4, -19.7, -18.5, -17.7], "r²SCAN-D4": [-21.8, -20.0, -18.8, -17.9], "CCSD(T)": [-22.3, -20.4, -19.1, -18.2], "range": [2.2, 1.7, 1.5, 1.2]}, "ωB97M-V_log10_chance_per_collision": [-13.9, -11.8, -10.4, -9.4], "ωB97M-V_limited_at_300_°C_by": "a saddle", "ωB97M-V_tunnelling_factor_at_the_highest_saddle": [1.1, 1.0, 1.0, 1.0]}, "run_times": ["search over shapes, conformers and spins, with the learned potential OrbMol-v2, 4 runs (2 to 15 atoms): 7 to 43 s each on 4 vCPUs (AMD EPYC, Intel Xeon).", "ωB97X-D3(BJ) relaxations and vibrations, and single points in four functionals, in PySCF, 2 runs (15 atoms): 556 to 852 s each on 8 vCPUs (AMD EPYC).", "ωB97X-D3(BJ) relaxations and vibrations, and single points in four functionals, in PySCF, 2 runs (2 atoms): 8 to 11 s each on 4 vCPUs (AMD EPYC).", "search for a reaction's path, with the learned potential OrbMol-v2, 2 runs (17 atoms): 315 to 401 s each on 16 vCPUs (AMD EPYC, Intel Xeon).", "ωB97X-D3(BJ) saddle search and vibrations, and single points in four functionals, in PySCF (17 atoms): 1,208 s on 8 vCPUs (AMD EPYC).", "ωB97X-D3(BJ) relaxation of a complex, its vibrations, and single points in four functionals, in PySCF (17 atoms): 1,627 s on 8 vCPUs (AMD EPYC).", "CCSD(T) in a triple-zeta basis, and MP2 in that and a quadruple-zeta one, in PySCF, 2 runs (15 to 17 atoms): 2,358 to 3,080 s each on 32 vCPUs (AMD EPYC).", "CCSD(T) in a triple-zeta basis, and MP2 in that and a quadruple-zeta one, in PySCF (15 atoms): 2,307 s on 16 vCPUs (AMD EPYC).", "CCSD(T) in a triple-zeta basis, and MP2 in that and a quadruple-zeta one, in PySCF, 2 runs (2 atoms): 4 to 5 s each on 4 vCPUs (AMD EPYC)."]}